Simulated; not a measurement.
{"formula": "Hf4V3Mn5", "space_group": "Amm2", "property": "orbital make-up of the electronic states", "method": {"name": "r²SCAN, with Löwdin's projections of the states", "program": "our DFT code", "known_error": "In our tests on 61 crystals, our DFT code and VASP agreed within 0.05 eV on a centre and 1 point on a share nine times in ten, but another choice of orbitals often changes a share by 10 to 60% of itself, and typically moves a centre by 0.1 eV, or by 0.3 for an early metal's d and 0.7 for a metal's p."}, "notes": ["Our DFT code projects the states on free atoms' orbitals, made orthogonal by Löwdin's method, and our own script averages over energy, so counts and shares are approximate.", "A shell's centre is the mean energy of the middle 80% of its filled states, over all its element's atoms, and its marks are the means around their 10% and 90% points. Its count includes its share of the bonds, so a formally empty shell has one too.", "Energies are from the Fermi level, and states are counted down to −12 eV, or −17 for Hf 5d and V 3d. A shell may have gaps between its marks, so its centre is a mean and needn't be a level. Weight in a distant band can pull a mark far out, and the centre too.", "Densities of states are of both spins, and are converged to about 5%, except beside narrow peaks and in dips. Those at the Fermi level are averaged over about 0.1 eV, so beside a steep edge they take in its tail.", "The rest of the states lies in shells that aren't named, such as most elements' outer s, or in no orbital, as between the atoms. Most metals' empty p shells aren't projected on, so their neighbours' counts and shares take in part of that weight.", "These states are calculated without spin–orbit coupling, which would split Hf 5d.", "The remaining notes are on the crystal's structure and ground state.", "r²SCAN can give a metal moments that are too large, or that the real one lacks, and can choose the wrong order."], "structure": {"cell": {"a": 8.017, "b": 5.268, "c": 8.933}, "sites": [["Hf", "4c", 0.1924, 0, 0], ["Hf", "4c", 0.3152, 0, 0.3328], ["V", "2a", 0, 0, 0.4963], ["V", "4c", 0.2579, 0, 0.6684], ["Mn", "2b", 0.5, 0, 0.8376], ["Mn", "4d", 0, 0.2466, 0.2516], ["Mn", "4e", 0.5, 0.2441, 0.0817]], "relaxed_in": "r²SCAN", "starting_structure": "a guess, made by putting other elements into another crystal's structure, and relaxing or resizing it with learned potentials"}, "values": {"filled_shells": {"Hf 5d": {"electrons_per_atom": 3.2, "centre_eV": -1.85, "lower_mark_eV": -3.8, "upper_mark_eV": -0.5}, "V 3d": {"electrons_per_atom": 3.9, "centre_eV": -1.68, "lower_mark_eV": -3.4, "upper_mark_eV": -0.6}, "Mn 3d": {"electrons_per_atom": 5.8, "centre_eV": -2.12, "lower_mark_eV": -3.5, "upper_mark_eV": -0.7}}, "states_at_the_fermi_level_per_eV_per_atom": 0.55, "mean_states_per_eV_per_atom_in_ranges_from_the_fermi_level": {"−1.5 to 0 eV": 1.33, "−0.3 to 0 eV": 0.62, "0 to 0.3 eV": 0.65, "0 to 1.5 eV": 0.94}, "shares_at_the_fermi_level_percent": {"Mn 3d": 38, "Hf 5d": 24, "V 3d": 21, "the rest": 17}, "states_at_the_fermi_level_per_eV_per_atom_of_its_element": {"Hf 5d": 0.4, "V 3d": 0.47, "Mn 3d": 0.5}}, "ground_state": {"method": "r²SCAN", "program": "our DFT code", "energy_above_hull_meV_per_atom": 15, "magnetic_order": "ferrimagnetic"}, "notes_on_the_results": {"notes": ["Within 1.5 eV of the Fermi level the density of states, per eV and atom and averaged over about 0.1 eV, is highest (1.81) at −0.95 eV. Within 1.5 eV of the Fermi level it is lowest (0.54) at −0.05 eV."]}, "run_times": {"this_property": ["Our DFT code, r²SCAN single point with density of states (12 atoms, 320 k-points, 1,800-point k-mesh for the density of states, spin-polarised): 3.4 min on 16 vCPUs (AMD EPYC)."]}}